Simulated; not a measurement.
{"material": "I4/mmm Mn₂Au(001) on R-3m AgScO₂(01-12)", "family": "metals on semiconductors and insulators", "design": {"substrate": "AgScO2", "film": "Mn2Au", "fit": 1}, "method": "One abrupt interface between two stoichiometric slabs in vacuum, at 0 K, with the film strained to the substrate. Indices are on the axes of each space group's standard setting. Each crystal was relaxed beforehand in r²SCAN+rVV10 in VASP. The learned potential PET-MAD ranked its faces and endings, and with D3 chose the arrangement, and but for magnetic metals and some other magnets set the film's thinning and inner displacements and each slab's far face, which DFT holds as they are. r²SCAN+rVV10 in our DFT code (PAW, 480 eV, dipole correction) relaxed up to 6 Å on each side of the interface, and the same atoms of each slab alone, for up to three pairs of endings. The values are those of the pair with the highest work of separation less the cost of its two cuts, which is the potential's less what the bare slabs gain in DFT. Band edges are those of the unstrained bulk crystals in HSE06, plus any spin–orbit shift from r²SCAN in VASP, lined up by the atoms' potentials in each slab's middle, and followed to the interface along any field there.", "check_against_measurements": {"summary": "The barriers were compared with published measurements on 249 pairs, whatever face was measured and with a pair's two barriers related by its measured gap, and were 0.45 eV off for electrons and 0.53 for holes (root mean square), with the largest misses on wide gaps. Their differences between two substrates under one metal beat predicting none, though for electrons only narrowly without the gaps of over 5 eV, but those between two metals on one substrate didn't: they were 0.44 eV off against 0.38, though 70% of those measured at 0.2 eV or more had the right sign. The works were compared with those of 62 pairs, mostly from liquid drops on ceramics or glass and then raised by 28% (the median by which the solid metals' calculated surface energies exceed their liquids' measured surface tensions), and were 0.76 J/m² too high on average, most of all on nitrides, SiC and diamond, and their differences were worse than predicting none (1.04 against 0.54 J/m²). The dipole is unchecked. Where two metals' barriers were calculated to differ by 0.65 eV or more, the measured difference was typically a third of that, so a ranking of metals is the calculation's, and may not hold in real contacts. The 25 electron barriers that were calculated at 0.6 eV or less, with 1.5 eV or more for holes, were 0.5 eV too low on average. About a fifth of the library was added after this comparison: most of its magnets, ordered alloys and semimetals, every crystal of over 24 atoms, and those with Pr, Nd or a noble gas. Eleven electron barriers with those metals, seven of them Cr's, were then 0.77 eV off, or 0.43 without Cr on BN, which was 2.2 eV too low. Three more were stopped unfinished.", "properties": {"electron barrier": {"bar": "missed, with an error in a change of substrate of 0.63 eV, against a bar of 0.40 and 1.31 for predicting no change", "least_change_taken_as_resolved": "0.65 eV"}, "hole barrier": {"bar": "missed, with an error in a change of substrate of 0.80 eV, against a bar of 0.40 and 1.71 for predicting no change", "least_change_taken_as_resolved": "0.8 eV"}}, "failed": {"a barrier's change between two metals on one substrate": "an error of 0.44 eV, against a bar of 0.40 and 0.38 for predicting no change", "work of separation": "an error in a change of 1.04 J/m², against a bar of 0.45 and 0.54 for predicting no change"}}, "known_limit": "Against measurements of liquid metals on crystals with a gap, this method's works of separation did worse than predicting no change. They are those of ideal, clean faces, and can be many times the measured ones, above all on diamond, SiC and nitrides. Our DFT code often warns that a k-mesh, which is shifted off Γ, lacks the crystal's symmetry. For 107 bulk crystals with that warning, the HSE06 gaps were within 0.1 eV of VASP's. Its effect on the slabs is untested.", "warnings": ["r²SCAN often makes a magnetic metal's moments too large, as it may Mn₂Au's.", "Nothing tests how far the two crystals would react in time, or whether this interface could be grown. Other faces, endings or oxygen contents can give very different values."], "caution": "Some of these results are doubtful; see the notes after them.", "substrate": {"formula": "AgScO2", "space_group": "R-3m", "lattice_lengths_A": [3.199, 3.199, 18.572], "face": "(01-12)", "cells_in_the_ending": 1, "outer_planes_before_relaxing": "O, AgSc at 0.6 Å, O at 1.2 Å, O at 2.7 Å", "on_the_relaxed_bare_face": "each element's outermost atom lies at a depth of 0.0 Å for O, 0.6 Å for Sc and 0.6 Å for Ag", "hse06_gap_eV": 3.52, "r2scan_rvv10_gap_without_spin_orbit_coupling_eV": 2.52, "spin_orbit_coupling_included": true, "bare_ionisation_energy_eV": 6.1, "bare_electron_affinity_eV": 2.58}, "film": {"formula": "Mn2Au", "space_group": "I4/mmm", "lattice_lengths_A": [3.306, 3.306, 8.453], "face": "(001)", "cells_in_the_ending": 1, "outer_planes_before_relaxing": "Mn, Mn at 1.4 Å, Au at 2.8 Å", "on_the_relaxed_bare_face": "each element's outermost atom lies at a depth of 0.0 Å for Mn and 2.9 Å for Au", "space_group_note": "The group is that without the spins. The cell was relaxed in a magnetic order of lower symmetry.", "note": "The lattice lengths are the unstrained crystal's, and the bare levels the strained film's.", "bare_work_function_eV": 3.87}, "fit": "2 cells of Mn₂Au(001) on 1 of AgScO₂(01-12), with [010] along [2-1-10], in 20.7 Å² and 46 atoms; the film is strained by −2.3% and −3.2% in the plane and +3.0% along its normal", "values": {"electron_barrier_eV": 0.71, "hole_barrier_eV": 2.81, "work_of_separation_J_per_m2": 2.01, "shortest_distance_across_A": 1.95, "interface_dipole_eV": 0.58}, "standard_errors": {}, "definitions": {"electron_barrier_eV": "The substrate's conduction edge less the Fermi level.", "hole_barrier_eV": "The Fermi level less the substrate's valence edge.", "work_of_separation_J_per_m2": "The energy to part the interface into two relaxed slabs, with the film still strained.", "shortest_distance_across_A": "The shortest distance between an atom of the substrate and one of the film.", "interface_dipole_eV": "How far joining raises the film's levels against the substrate's, from where a common vacuum level puts them."}, "search": ["the learned potential PET-MAD, with D3's dispersion, relaxed 32 placings of 2 pairs of endings, and has a work of separation of 4.07 J/m² for this one", "AgScO₂ ends, before relaxing and in one cell of its face, in O, AgSc at 0.6 Å, O at 1.2 Å, O at 2.7 Å", "Mn₂Au ends, before relaxing and in one cell of its face, in Mn, Mn at 1.4 Å, Au at 2.8 Å", "the potential has no spin, and was given V in place of Mn", "in the search, magnetic Mn₂Au kept its bulk's structure throughout"], "other_endings": [], "bonding": "shortest distance across 1.95 Å (Mn–O, the film's atom first); contacts within 1.17 times their covalent radii and 0.7 Å of both atoms' shortest: Mn–O 9.7 per nm² at 1.95–2.38 Å, Mn–Ag 14.5 per nm² at 2.69–2.79 Å, Mn–Sc 4.8 per nm² at 3.49 Å", "magnetism": ["bulk Mn₂Au is antiferromagnetic, with 4.0 µB on Mn, which came lowest from 8 collinear starts in VASP's r²SCAN before it was relaxed, by 216 meV for each magnetic atom; longer and non-collinear orders weren't tried, and the real crystal's may differ", "in our DFT code's spheres, which differ from VASP's, its magnetic atoms nearest the interface have 3.3 to 3.9 µB on Mn, against 4.1 µB on Mn at the bare face; inside the slab they have 3.9 µB on Mn", "Mn₂Au's cells are counted as magnetic ones, and its slab's moments needn't cancel", "with spins started as in the bulk, the joined cell has 0.3 µB, and its parts 0.6"], "moments_of_the_structures_atoms_bohr_magnetons": [0.0, -0.0, -0.0, 0.0, -0.0, -0.0, 0.0, 0.0, 0.0, -0.0, 0.0, 0.0, 0.0, 0.0, 0.0, 0.0, 0.0, 0.0, 0.0, 0.0, 0.0, 0.0, 0.01, 0.01, 0.07, 0.08, 0.02, 0.06, -0.08, -3.95, 3.94, -0.0, -3.87, 3.85, -0.0, -3.89, 3.3, -0.08, -3.95, 3.94, -0.0, -3.87, 3.86, 0.0, -3.77, 3.86], "structure": {"cell_A": [[3.199, 0.0, 0.0], [0.0, 6.46, 0.0], [0.0, 0.0, 43.2]], "symbols": "O Ag Sc O O Ag Sc O O Ag Sc O O Ag Sc O O Ag Sc O O Ag Sc O O Ag Sc O Au Mn Mn Au Mn Mn Au Mn Mn Au Mn Mn Au Mn Mn Au Mn Mn", "substrate_atoms": 28, "positions_from_the_learned_potential_A": [[3.2, 3.62, 6.76], [3.2, 1.65, 7.34], [1.6, 4.68, 7.35], [0.0, 6.08, 7.79], [1.6, 4.47, 9.37], [1.6, 2.49, 9.95], [3.2, 5.76, 9.87], [1.6, 0.5, 10.48], [3.2, 5.27, 11.94], [3.2, 3.29, 12.54], [1.6, 0.06, 12.54], [3.2, 1.31, 13.13], [1.6, 6.06, 14.6], [1.6, 4.08, 15.19], [3.2, 0.85, 15.19], [1.6, 2.1, 15.78], [0.0, 0.4, 17.25], [3.2, 4.88, 17.85], [1.6, 1.65, 17.85], [3.2, 2.9, 18.44], [1.6, 1.3, 19.99], [1.6, 5.75, 20.26], [3.2, 2.54, 20.45], [1.6, 3.79, 20.9], [0.0, 2.59, 22.87], [1.61, 0.74, 23.36], [1.6, 3.98, 22.91], [0.01, 5.3, 23.02], [0.01, 5.59, 36.44], [1.61, 0.74, 34.97], [0.01, 5.59, 33.55], [1.61, 0.74, 32.08], [0.01, 5.59, 30.61], [1.61, 3.97, 29.19], [0.01, 5.59, 27.73], [1.61, 0.74, 26.26], [0.01, 5.59, 24.84], [0.01, 2.36, 36.44], [1.61, 3.97, 34.97], [0.01, 2.36, 33.55], [1.61, 3.97, 32.08], [0.01, 2.36, 30.61], [1.61, 0.74, 29.19], [0.01, 2.36, 27.73], [1.61, 3.97, 26.26], [0.01, 2.36, 24.84]], "relaxed_positions_A": [[3.2, 3.62, 6.76], [3.2, 1.65, 7.34], [1.6, 4.68, 7.35], [0.0, 6.08, 7.79], [1.6, 4.47, 9.37], [1.6, 2.49, 9.95], [3.2, 5.76, 9.87], [1.6, 0.5, 10.48], [3.2, 5.27, 11.94], [3.2, 3.29, 12.54], [1.6, 0.06, 12.54], [3.2, 1.31, 13.13], [1.6, 6.06, 14.6], [1.6, 4.08, 15.19], [3.2, 0.85, 15.19], [1.6, 2.1, 15.78], [0.0, 0.4, 17.25], [3.2, 4.88, 17.85], [1.6, 1.65, 17.85], [3.2, 2.9, 18.44], [1.6, 1.28, 19.93], [1.6, 5.75, 20.26], [3.2, 2.5, 20.49], [1.6, 3.8, 20.81], [0.0, 2.52, 22.62], [1.6, 0.74, 23.57], [1.6, 3.93, 22.82], [0.0, 5.22, 23.07], [0.01, 5.57, 36.46], [1.6, 0.73, 34.99], [0.01, 5.57, 33.58], [1.6, 0.73, 32.11], [0.01, 5.57, 30.64], [1.6, 3.96, 29.28], [0.0, 5.55, 27.81], [1.6, 0.73, 26.37], [0.0, 5.51, 25.0], [0.01, 2.34, 36.46], [1.6, 3.96, 34.99], [0.01, 2.34, 33.58], [1.6, 3.96, 32.11], [0.01, 2.34, 30.64], [1.6, 0.72, 29.27], [0.0, 2.35, 27.82], [1.6, 3.94, 26.31], [0.0, 2.36, 25.0]], "largest_force_eV_per_A": 0.048}, "notes_on_the_results": {"warnings": ["The joined cell has rearranged, moving an atom of Ag in AgScO₂ by 1.8 Å, and another search could end elsewhere."]}, "run_times": ["structure search with the learned potential PET-MAD and D3 (46 atoms): 130 s on 16 vCPUs (AMD EPYC).", "r²SCAN+rVV10 potentials and edges of a bulk crystal in our DFT code (4 atoms): 5 s on 16 vCPUs (AMD EPYC).", "HSE06 band edges of a bulk crystal in our DFT code (4 atoms): 9 s on 16 vCPUs (AMD EPYC).", "r²SCAN+rVV10 relaxation of a slab in our DFT code, 3 runs (18 to 46 atoms): 41 to 753 s each on 16 vCPUs (AMD EPYC, Intel Xeon).", "r²SCAN+rVV10 single point of a slab in our DFT code, 3 runs (18 to 46 atoms): 103 to 282 s each on 16 vCPUs (Intel Xeon)."]}